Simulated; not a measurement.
{"formula": "LiSc(IO3)4", "space_group": "P-1", "property": "orbital make-up of the electronic states", "method": {"name": "r²SCAN+rVV10, with Löwdin's projections of the states", "program": "our DFT code", "known_error": "In our tests on 61 crystals, our DFT code and VASP agreed within 0.05 eV on a centre and 1 point on a share nine times in ten, but another choice of orbitals often changes a share by 10 to 60% of itself, and typically moves a centre by 0.1 eV, or by 0.3 for an early metal's d and 0.7 for a metal's p."}, "notes": ["Our DFT code projects the states on free atoms' orbitals, made orthogonal by Löwdin's method, and our own script averages over energy, so counts and shares are approximate.", "A shell's centre is the mean energy of the middle 80% of its filled states, over all its element's atoms, and its marks are the means around their 10% and 90% points. Its count includes its share of the bonds, so a formally empty shell has one too.", "What a shell has below the lowest energy that is counted, as in the 2s bands of N, O and F, is left out, so its count can be short.", "Energies are from the valence-band top, and states are counted down to −12 eV. A shell may have gaps between its marks, so its centre is a mean and needn't be a level. Weight in a distant band can pull a mark far out, and the centre too.", "The shares of the highest filled and the lowest empty state are means over any states that are degenerate with them. Those within 0.3 eV can differ, since a flatter band nearby can outweigh that state.", "The rest of the states lies in shells that aren't named, such as most elements' outer s, or in no orbital, as between the atoms. Most metals' empty p shells aren't projected on, so their neighbours' counts and shares take in part of that weight.", "The d shell of Sc is wide enough to take in part of the neighbours' states, so its weight in the filled states can be too high.", "These states are calculated without spin–orbit coupling, which would split I 5p.", "The remaining notes are on the crystal's structure and ground state.", "The gap in r²SCAN+rVV10 is typically 20 to 30% too narrow, by our tests."], "values": {"filled_shells": {"Sc 3d": {"electrons_per_atom": 1.2, "centre_eV": -3.22, "lower_mark_eV": -6.7, "upper_mark_eV": -1.2}, "I 5p": {"electrons_per_atom": 2.2, "centre_eV": -5.08, "lower_mark_eV": -7.2, "upper_mark_eV": -2.1}, "O 2p": {"electrons_per_atom": 4.9, "centre_eV": -2.34, "lower_mark_eV": -5.7, "upper_mark_eV": -0.6}}, "shares_within_0.3_eV_of_the_valence_band_top_percent": {"O 2p": 82, "I 5p": 7, "the rest": 11}, "shares_within_0.3_eV_of_the_conduction_band_bottom_percent": {"I 5p": 51, "O 2p": 23, "Sc 3d": 12, "the rest": 14}, "shares_of_the_highest_filled_state_percent": {"O 2p": 84, "I 5p": 6, "the rest": 10}, "shares_of_the_lowest_empty_state_percent": {"I 5p": 50, "O 2p": 21, "Sc 3d": 15, "the rest": 14}}, "structure": {"cell": {"a": 4.843, "b": 6.398, "c": 8.513, "alpha": 86.02, "beta": 89.92, "gamma": 88.47}, "sites": [["Li", "1a", 0, 0, 0], ["Sc", "1c", 0, 0.5, 0], ["I", "2i", 0.0124, 0.797, 0.6578], ["I", "2i", 0.4911, 0.7229, 0.2607], ["O", "2i", 0.1393, 0.7592, 0.863], ["O", "2i", 0.2036, 0.035, 0.6059], ["O", "2i", 0.2478, 0.2751, 0.8937], ["O", "2i", 0.2471, 0.6126, 0.572], ["O", "2i", 0.2805, 0.5174, 0.1841], ["O", "2i", 0.2857, 0.9453, 0.1839]], "relaxed_in": "r²SCAN+rVV10", "starting_structure": "a guess, made by putting other elements into another crystal's structure, and relaxing or resizing it with learned potentials"}, "ground_state": {"method": "r²SCAN+rVV10", "program": "our DFT code", "energy_above_hull_meV_per_atom": 3, "magnetic_order": "none"}, "run_times": {"this_property": ["Our DFT code, r²SCAN+rVV10 single point with density of states (18 atoms, 60 k-points, 756-point k-mesh for the density of states): 43 s on 16 vCPUs (AMD EPYC)."]}}